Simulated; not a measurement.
{"material": "I4/m Ti₅Te₄(100) on R-3m LaCuO₂(11-20)", "family": "metals on semiconductors and insulators", "design": {"substrate": "LaCuO2", "film": "Ti5Te4", "fit": 1}, "method": "One abrupt interface between two stoichiometric slabs in vacuum, at 0 K, with the film strained to the substrate. Indices are on the axes of each space group's standard setting. Each crystal was relaxed beforehand in r²SCAN+rVV10 in VASP. The learned potential PET-MAD ranked its faces and endings, and with D3 chose the arrangement, and but for magnetic metals and some other magnets set the film's thinning and inner displacements and each slab's far face, which DFT holds as they are. r²SCAN+rVV10 in our DFT code (PAW, 480 eV, dipole correction) relaxed up to 6 Å on each side of the interface, and the same atoms of each slab alone, for up to three pairs of endings. The values are those of the pair with the highest work of separation less the cost of its two cuts, which is the potential's less what the bare slabs gain in DFT. Band edges are those of the unstrained bulk crystals in HSE06, plus any spin–orbit shift from r²SCAN in VASP, lined up by the atoms' potentials in each slab's middle, and followed to the interface along any field there.", "check_against_measurements": {"summary": "The barriers were compared with published measurements on 249 pairs, whatever face was measured and with a pair's two barriers related by its measured gap, and were 0.45 eV off for electrons and 0.53 for holes (root mean square), with the largest misses on wide gaps. Their differences between two substrates under one metal beat predicting none, though for electrons only narrowly without the gaps of over 5 eV, but those between two metals on one substrate didn't: they were 0.44 eV off against 0.38, though 70% of those measured at 0.2 eV or more had the right sign. The works were compared with those of 62 pairs, mostly from liquid drops on ceramics or glass and then raised by 28% (the median by which the solid metals' calculated surface energies exceed their liquids' measured surface tensions), and were 0.76 J/m² too high on average, most of all on nitrides, SiC and diamond, and their differences were worse than predicting none (1.04 against 0.54 J/m²). The dipole is unchecked. Where two metals' barriers were calculated to differ by 0.65 eV or more, the measured difference was typically a third of that, so a ranking of metals is the calculation's, and may not hold in real contacts. The 25 electron barriers that were calculated at 0.6 eV or less, with 1.5 eV or more for holes, were 0.5 eV too low on average. About a fifth of the library was added after this comparison: most of its magnets, ordered alloys and semimetals, every crystal of over 24 atoms, and those with Pr, Nd or a noble gas. Eleven electron barriers with those metals, seven of them Cr's, were then 0.77 eV off, or 0.43 without Cr on BN, which was 2.2 eV too low. Three more were stopped unfinished.", "properties": {"electron barrier": {"bar": "missed, with an error in a change of substrate of 0.63 eV, against a bar of 0.40 and 1.31 for predicting no change", "least_change_taken_as_resolved": "0.65 eV"}, "hole barrier": {"bar": "missed, with an error in a change of substrate of 0.80 eV, against a bar of 0.40 and 1.71 for predicting no change", "least_change_taken_as_resolved": "0.8 eV"}}, "failed": {"a barrier's change between two metals on one substrate": "an error of 0.44 eV, against a bar of 0.40 and 0.38 for predicting no change", "work of separation": "an error in a change of 1.04 J/m², against a bar of 0.45 and 0.54 for predicting no change"}}, "known_limit": "Against measurements of liquid metals on crystals with a gap, this method's works of separation did worse than predicting no change. They are those of ideal, clean faces, and can be many times the measured ones, above all on diamond, SiC and nitrides. Our DFT code often warns that a k-mesh, which is shifted off Γ, lacks the crystal's symmetry. For 107 bulk crystals with that warning, the HSE06 gaps were within 0.1 eV of VASP's. Its effect on the slabs is untested.", "warnings": ["Nothing tests how far the two crystals would react in time, or whether this interface could be grown. Other faces, endings or oxygen contents can give very different values."], "caution": "Some of these results are doubtful; see the notes after them.", "substrate": {"formula": "LaCuO2", "space_group": "R-3m", "lattice_lengths_A": [3.832, 3.832, 16.906], "face": "(11-20)", "cells_in_the_ending": 1, "outer_planes_before_relaxing": "LaCuO₂, LaCuO₂ at 1.9 Å", "on_the_relaxed_bare_face": "each element's outermost atom lies at a depth of 0.0 Å for La, 0.0 Å for O and 0.1 Å for Cu", "hse06_gap_eV": 3.82, "r2scan_rvv10_gap_without_spin_orbit_coupling_eV": 2.72, "spin_orbit_coupling_included": true, "bare_ionisation_energy_eV": 4.77, "bare_electron_affinity_eV": 0.96}, "film": {"formula": "Ti5Te4", "space_group": "I4/m", "lattice_lengths_A": [10.152, 10.152, 3.738], "face": "(100)", "cells_in_the_ending": 1, "outer_planes_before_relaxing": "Te, Ti at 0.9 Å, Ti at 1.6 Å, Te at 2.2 Å", "on_the_relaxed_bare_face": "each element's outermost atom lies at a depth of 0.0 Å for Te and 1.1 Å for Ti", "note": "The lattice lengths are the unstrained crystal's, and the bare levels the strained film's.", "bare_work_function_eV": 3.85}, "fit": "3 cells of Ti₅Te₄(100) on 3 of LaCuO₂(11-20), with [01-1] along [4-40-1], in 112.2 Å² and 201 atoms; the film is strained by +2.4% and −3.8% in the plane and +1.5% along its normal", "values": {"electron_barrier_eV": 1.01, "hole_barrier_eV": 2.81, "work_of_separation_J_per_m2": 0.58, "shortest_distance_across_A": 1.88, "interface_dipole_eV": 1.88}, "standard_errors": {}, "definitions": {"electron_barrier_eV": "The substrate's conduction edge less the Fermi level.", "hole_barrier_eV": "The Fermi level less the substrate's valence edge.", "work_of_separation_J_per_m2": "The energy to part the interface into two relaxed slabs, with the film still strained.", "shortest_distance_across_A": "The shortest distance between an atom of the substrate and one of the film.", "interface_dipole_eV": "How far joining raises the film's levels against the substrate's, from where a common vacuum level puts them."}, "search": ["the learned potential PET-MAD, with D3's dispersion, relaxed 32 placings, and has a work of separation of 0.63 J/m² for this one", "LaCuO₂ ends, before relaxing and in one cell of its face, in LaCuO₂, LaCuO₂ at 1.9 Å", "Ti₅Te₄ ends, before relaxing and in one cell of its face, in Te, Ti at 0.9 Å, Ti at 1.6 Å, Te at 2.2 Å"], "other_endings": [], "bonding": "shortest distance across 1.88 Å (Ti–O, the film's atom first); contacts within 1.17 times their covalent radii and 0.7 Å of both atoms' shortest: Ti–O 1.8 per nm² at 1.88–1.96 Å, Te–Cu 0.9 per nm² at 3.05 Å, Te–La 3.6 per nm² at 3.11–3.96 Å, Ti–La 0.9 per nm² at 3.72 Å", "structure": {"cell_A": [[-8.479, 6.178, 0.0], [-9.682, -6.178, 0.0], [0.0, 0.0, 50.4]], "symbols": "La Cu O O La Cu O O La Cu O O La Cu O O La Cu O O La Cu O O La Cu O O La Cu O O La Cu O O La Cu O O La Cu O O La Cu O O La Cu O O La Cu O O La Cu O O La Cu O O La Cu O O La Cu O O La Cu O O La Cu O O La Cu O O La Cu O O La Cu O O La Cu O O La Cu O O La Cu O O La Cu O O La Cu O O La Cu O O La Cu O O Te Ti Ti Te Ti Te Ti Ti Te Te Ti Ti Te Ti Te Ti Ti Te Te Ti Ti Te Ti Te Ti Ti Te Te Ti Ti Te Ti Te Ti Ti Te Te Ti Ti Te Ti Te Ti Ti Te Te Ti Ti Te Ti Te Ti Ti Te Te Ti Ti Te Ti Te Ti Ti Te Te Ti Ti Te Ti Te Ti Ti Te Te Ti Ti Te Ti Te Ti Ti Te", "substrate_atoms": 120, "positions_from_the_learned_potential_A": [[-13.32, 3.09, 7.68], [-3.03, -0.0, 7.83], [-7.52, 0.85, 7.77], [-4.6, -0.86, 7.77], [-0.01, -0.0, 9.43], [-10.29, 3.08, 9.51], [-8.6, 3.69, 9.47], [-11.98, 2.48, 9.48], [-7.26, 3.09, 11.44], [-3.03, 0.0, 11.4], [-7.4, 0.66, 11.41], [-4.71, -0.66, 11.4], [-8.48, 6.18, 13.31], [-10.29, 3.09, 13.31], [-8.62, 3.75, 13.31], [-11.97, 2.43, 13.31], [-7.27, 3.09, 15.23], [-3.03, -0.0, 15.23], [-7.41, 0.66, 15.23], [-4.7, -0.66, 15.23], [-8.48, 6.18, 17.15], [-10.29, 3.09, 17.15], [-8.62, 3.75, 17.15], [-11.97, 2.43, 17.15], [-7.27, 3.09, 19.06], [-3.03, -0.0, 19.06], [-7.41, 0.66, 19.06], [-4.7, -0.66, 19.06], [-18.13, 0.0, 20.95], [-10.32, 3.07, 20.92], [-8.66, 3.78, 20.96], [-11.97, 2.38, 20.95], [-7.58, 3.08, 22.95], [-2.88, 0.04, 22.78], [-7.42, 0.65, 22.87], [-4.55, -0.59, 22.68], [-12.22, 0.09, 24.74], [-10.44, 3.12, 24.7], [-8.99, 4.12, 24.51], [-12.0, 2.25, 24.77], [-7.26, 3.09, 7.68], [-15.14, -0.0, 7.83], [-1.46, 0.85, 7.77], [-16.71, -0.86, 7.77], [-12.12, -0.0, 9.43], [-4.24, 3.08, 9.51], [-12.23, -2.49, 9.47], [-5.93, 2.48, 9.48], [-10.89, -3.09, 11.44], [-15.14, 0.0, 11.4], [-1.35, 0.66, 11.41], [-16.82, -0.66, 11.4], [-12.11, -0.0, 13.31], [-4.24, 3.09, 13.31], [-12.25, -2.43, 13.31], [-5.91, 2.43, 13.31], [-10.9, -3.09, 15.23], [-15.13, -0.0, 15.23], [-1.35, 0.66, 15.23], [-16.81, -0.66, 15.23], [-12.11, -0.0, 17.15], [-4.24, 3.09, 17.15], [-12.25, -2.43, 17.15], [-5.91, 2.43, 17.15], [-10.9, -3.09, 19.06], [-15.13, -0.0, 19.06], [-1.35, 0.66, 19.06], [-16.81, -0.66, 19.06], [-12.12, -0.03, 20.95], [-4.27, 3.1, 21.06], [-12.23, -2.48, 21.04], [-5.98, 2.49, 21.08], [-10.69, -3.09, 22.87], [-15.13, -0.04, 22.83], [-1.23, 0.69, 22.96], [-16.8, -0.7, 22.91], [-5.82, 0.13, 24.48], [-5.51, 3.73, 25.5], [-13.95, -1.16, 25.83], [-6.78, 2.41, 25.43], [-10.89, -3.09, 7.68], [-9.09, -0.0, 7.83], [-13.57, 0.85, 7.77], [-10.66, -0.86, 7.77], [-6.06, -0.0, 9.43], [-7.87, -3.09, 9.51], [-6.18, -2.49, 9.47], [-9.56, -3.69, 9.48], [-13.32, 3.09, 11.44], [-9.08, 0.0, 11.4], [-13.45, 0.66, 11.41], [-10.77, -0.66, 11.4], [-6.05, -0.0, 13.31], [-7.87, -3.09, 13.31], [-6.19, -2.43, 13.31], [-9.54, -3.75, 13.31], [-13.32, 3.09, 15.23], [-9.08, -0.0, 15.23], [-13.46, 0.66, 15.23], [-10.76, -0.66, 15.23], [-6.05, -0.0, 17.15], [-7.87, -3.09, 17.15], [-6.19, -2.43, 17.15], [-9.54, -3.75, 17.15], [-13.32, 3.09, 19.06], [-9.08, -0.0, 19.06], [-13.46, 0.66, 19.06], [-10.76, -0.66, 19.06], [-6.06, 0.03, 20.89], [-7.83, -3.06, 20.98], [-6.16, -2.41, 20.98], [-9.52, -3.73, 20.98], [-13.25, 3.12, 22.91], [-9.1, -0.03, 22.93], [-13.46, 0.64, 22.87], [-10.8, -0.67, 23.01], [-18.0, 0.05, 24.76], [-7.71, -2.94, 24.49], [-6.16, -2.04, 24.49], [-9.2, -3.92, 24.43], [-5.14, 2.87, 42.72], [-12.31, -3.7, 41.57], [-7.31, 2.7, 40.94], [-9.74, -4.16, 40.5], [-11.26, -1.78, 39.81], [-16.03, -1.43, 39.28], [-11.88, -4.37, 38.63], [-7.1, 2.38, 37.96], [-0.87, -0.28, 37.49], [-10.95, -2.27, 37.03], [-16.44, -0.79, 36.58], [-9.6, -4.38, 35.91], [-7.53, 3.04, 35.28], [-9.04, 5.41, 34.69], [-11.75, -4.57, 34.1], [-16.13, -1.27, 33.47], [-2.84, -0.74, 32.8], [-5.13, 2.82, 32.28], [-8.72, 4.92, 31.87], [-12.17, -3.89, 31.45], [-7.39, 2.84, 30.64], [-9.69, -4.21, 30.19], [-4.81, 2.36, 29.47], [-16.06, -1.52, 28.68], [-11.87, -4.17, 28.61], [-7.06, 2.25, 27.29], [-10.86, -2.38, 26.69], [-8.37, 0.81, 42.72], [-5.85, 0.42, 41.57], [-10.54, 0.64, 40.94], [-3.29, -0.04, 40.5], [-4.81, 2.34, 39.81], [-9.57, 2.69, 39.28], [-5.42, -0.25, 38.63], [-10.33, 0.33, 37.96], [-4.09, -2.34, 37.49], [-4.49, 1.85, 37.03], [-9.98, 3.33, 36.58], [-3.14, -0.26, 35.91], [-10.76, 0.99, 35.28], [-12.26, 3.35, 34.69], [-5.29, -0.45, 34.1], [-9.68, 2.85, 33.47], [-6.07, -2.8, 32.8], [-8.35, 0.78, 32.31], [-11.96, 2.87, 31.88], [-5.75, 0.24, 31.43], [-10.63, 0.81, 30.64], [-3.29, -0.07, 30.12], [-8.14, 0.25, 29.56], [-9.5, 2.7, 28.73], [-5.6, -0.02, 28.49], [-10.29, 0.19, 27.82], [-3.97, 1.41, 26.71], [-11.6, -1.25, 42.72], [-9.08, -1.64, 41.57], [-13.77, -1.42, 40.94], [-6.52, -2.1, 40.5], [-8.03, 0.28, 39.81], [-12.8, 0.63, 39.28], [-8.65, -2.31, 38.63], [-13.56, -1.73, 37.96], [-7.32, -4.4, 37.49], [-7.72, -0.21, 37.03], [-13.21, 1.27, 36.58], [-6.37, -2.32, 35.91], [-13.98, -1.07, 35.28], [-15.49, 1.3, 34.69], [-8.52, -2.51, 34.1], [-12.91, 0.79, 33.47], [-9.29, -4.86, 32.8], [-11.59, -1.28, 32.29], [-15.18, 0.79, 31.87], [-8.93, -1.83, 31.46], [-13.9, -1.31, 30.64], [-6.49, -2.12, 30.1], [-11.22, -1.72, 29.54], [-12.84, 0.62, 28.81], [-8.8, -2.23, 28.53], [-13.49, -1.77, 27.53], [-7.83, -0.39, 26.79]], "relaxed_positions_A": [[-13.32, 3.09, 7.68], [-3.03, -0.0, 7.83], [-7.52, 0.85, 7.77], [-4.6, -0.86, 7.77], [-0.01, -0.0, 9.43], [-10.29, 3.08, 9.51], [-8.6, 3.69, 9.47], [-11.98, 2.48, 9.48], [-7.26, 3.09, 11.44], [-3.03, 0.0, 11.4], [-7.4, 0.66, 11.41], [-4.71, -0.66, 11.4], [-8.48, 6.18, 13.31], [-10.29, 3.09, 13.31], [-8.62, 3.75, 13.31], [-11.97, 2.43, 13.31], [-7.27, 3.09, 15.23], [-3.03, 0.0, 15.23], [-7.41, 0.66, 15.23], [-4.7, -0.66, 15.23], [-8.48, 6.18, 17.15], [-10.29, 3.09, 17.15], [-8.62, 3.75, 17.15], [-11.97, 2.43, 17.15], [-7.27, 3.09, 19.06], [-3.03, 0.0, 19.06], [-7.41, 0.66, 19.06], [-4.7, -0.66, 19.06], [-18.13, 0.0, 20.98], [-10.32, 3.09, 20.93], [-8.67, 3.78, 20.95], [-11.96, 2.39, 20.94], [-7.58, 3.07, 22.98], [-2.9, 0.0, 22.79], [-7.46, 0.63, 22.87], [-4.57, -0.59, 22.68], [-12.23, 0.13, 24.8], [-10.5, 3.19, 24.62], [-9.02, 4.15, 24.45], [-12.02, 2.3, 24.74], [-7.26, 3.09, 7.68], [-15.14, -0.0, 7.83], [-1.46, 0.85, 7.77], [-16.71, -0.86, 7.77], [-12.12, -0.0, 9.43], [-4.24, 3.08, 9.51], [-12.23, -2.49, 9.47], [-5.93, 2.48, 9.48], [-10.89, -3.09, 11.44], [-15.14, 0.0, 11.4], [-1.35, 0.66, 11.41], [-16.82, -0.66, 11.4], [-12.11, 0.0, 13.31], [-4.24, 3.09, 13.31], [-12.25, -2.43, 13.31], [-5.91, 2.43, 13.31], [-10.9, -3.09, 15.23], [-15.13, 0.0, 15.23], [-1.35, 0.66, 15.23], [-16.81, -0.66, 15.23], [-12.11, 0.0, 17.15], [-4.24, 3.09, 17.15], [-12.25, -2.43, 17.15], [-5.91, 2.43, 17.15], [-10.9, -3.09, 19.06], [-15.13, 0.0, 19.06], [-1.35, 0.66, 19.06], [-16.81, -0.66, 19.06], [-12.11, -0.02, 20.99], [-4.29, 3.1, 21.04], [-12.26, -2.47, 21.01], [-5.97, 2.48, 21.07], [-10.79, -3.13, 22.9], [-15.12, -0.05, 22.84], [-1.25, 0.65, 22.97], [-16.78, -0.71, 22.92], [-5.85, 0.12, 24.52], [-5.48, 3.72, 25.49], [-13.96, -1.13, 25.83], [-6.73, 2.39, 25.37], [-10.89, -3.09, 7.68], [-9.09, -0.0, 7.83], [-13.57, 0.85, 7.77], [-10.66, -0.86, 7.77], [-6.06, -0.0, 9.43], [-7.87, -3.09, 9.51], [-6.18, -2.49, 9.47], [-9.56, -3.69, 9.48], [-13.32, 3.09, 11.44], [-9.08, 0.0, 11.4], [-13.45, 0.66, 11.41], [-10.77, -0.66, 11.4], [-6.05, 0.0, 13.31], [-7.87, -3.09, 13.31], [-6.19, -2.43, 13.31], [-9.54, -3.75, 13.31], [-13.32, 3.09, 15.23], [-9.08, 0.0, 15.23], [-13.46, 0.66, 15.23], [-10.76, -0.66, 15.23], [-6.05, 0.0, 17.15], [-7.87, -3.09, 17.15], [-6.19, -2.43, 17.15], [-9.54, -3.75, 17.15], [-13.32, 3.09, 19.06], [-9.08, 0.0, 19.06], [-13.46, 0.66, 19.06], [-10.76, -0.66, 19.06], [-6.08, 0.01, 20.92], [-7.88, -3.06, 21.0], [-6.21, -2.42, 20.94], [-9.56, -3.72, 21.0], [-13.3, 3.12, 22.9], [-9.12, -0.07, 22.98], [-13.47, 0.64, 22.86], [-10.82, -0.7, 23.04], [-17.99, 0.05, 24.79], [-7.73, -2.95, 24.39], [-6.2, -2.05, 24.45], [-9.21, -3.93, 24.35], [-5.11, 2.85, 42.79], [-12.27, -3.72, 41.64], [-7.27, 2.68, 41.01], [-9.7, -4.18, 40.57], [-11.22, -1.8, 39.88], [-15.99, -1.45, 39.35], [-11.84, -4.4, 38.7], [-7.06, 2.36, 38.02], [-0.83, -0.3, 37.56], [-10.91, -2.3, 37.1], [-16.4, -0.81, 36.65], [-9.56, -4.4, 35.98], [-7.49, 3.02, 35.35], [-9.0, 5.39, 34.76], [-11.71, -4.6, 34.17], [-16.09, -1.29, 33.54], [-2.8, -0.76, 32.87], [-5.08, 2.81, 32.32], [-8.69, 4.91, 31.95], [-12.16, -3.96, 31.53], [-7.35, 2.88, 30.72], [-9.67, -4.21, 30.29], [-4.73, 2.29, 29.5], [-16.0, -1.58, 28.74], [-11.77, -4.3, 28.62], [-6.92, 2.17, 27.3], [-10.84, -2.38, 26.79], [-8.33, 0.79, 42.79], [-5.81, 0.4, 41.64], [-10.5, 0.62, 41.01], [-3.25, -0.06, 40.57], [-4.77, 2.31, 39.88], [-9.53, 2.67, 39.35], [-5.38, -0.28, 38.7], [-10.29, 0.3, 38.02], [-4.05, -2.36, 37.56], [-4.45, 1.82, 37.1], [-9.94, 3.31, 36.65], [-3.1, -0.28, 35.98], [-10.72, 0.96, 35.35], [-12.22, 3.33, 34.76], [-5.25, -0.48, 34.17], [-9.64, 2.83, 33.54], [-6.03, -2.82, 32.87], [-8.3, 0.77, 32.35], [-11.9, 2.82, 31.92], [-5.66, 0.22, 31.51], [-10.53, 0.69, 30.57], [-3.22, -0.12, 30.19], [-7.84, 0.38, 29.61], [-9.37, 2.68, 28.73], [-5.47, -0.12, 28.5], [-10.22, 0.17, 27.94], [-3.93, 1.42, 26.75], [-11.56, -1.27, 42.79], [-9.04, -1.66, 41.64], [-13.73, -1.44, 41.01], [-6.48, -2.12, 40.57], [-7.99, 0.25, 39.88], [-12.76, 0.61, 39.35], [-8.61, -2.34, 38.7], [-13.52, -1.76, 38.02], [-7.28, -4.42, 37.56], [-7.68, -0.24, 37.1], [-13.17, 1.25, 36.65], [-6.33, -2.34, 35.98], [-13.94, -1.1, 35.35], [-15.45, 1.27, 34.76], [-8.48, -2.54, 34.17], [-12.87, 0.77, 33.54], [-9.26, -4.88, 32.87], [-11.57, -1.31, 32.34], [-15.15, 0.79, 31.95], [-8.93, -1.83, 31.55], [-13.88, -1.29, 30.67], [-6.48, -2.11, 30.22], [-11.41, -1.89, 29.6], [-12.81, 0.56, 28.83], [-8.89, -2.09, 28.75], [-13.48, -1.82, 27.51], [-7.75, -0.46, 26.91]], "largest_force_eV_per_A": 0.02}, "notes_on_the_results": {"warnings": ["The joined cell has rearranged, moving an atom of O in LaCuO₂ by 2.4 Å, and another search could end elsewhere."]}, "run_times": ["structure search with the learned potential PET-MAD and D3 (201 atoms): 437 s on 16 vCPUs (AMD EPYC).", "r²SCAN+rVV10 potentials and edges of a bulk crystal in our DFT code (4 atoms): 9 s on 16 vCPUs (Intel Xeon).", "HSE06 band edges of a bulk crystal in our DFT code (4 atoms): 7 s on 16 vCPUs (AMD EPYC).", "r²SCAN+rVV10 relaxation of a slab in our DFT code, 3 runs (81 to 201 atoms): 321 to 2,611 s each on 16 vCPUs (Intel Xeon).", "r²SCAN+rVV10 single point of a slab in our DFT code (201 atoms): 451 s on 60 vCPUs (AMD EPYC).", "r²SCAN+rVV10 single point of a slab in our DFT code, 2 runs (81 to 120 atoms): 368 to 378 s each on 16 vCPUs (Intel Xeon)."]}